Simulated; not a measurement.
{"formula": "PtInSi", "space_group": "P4/nmm", "property": "orbital make-up of the electronic states", "method": {"name": "r²SCAN, with Löwdin's projections of the states", "program": "our DFT code", "known_error": "In our tests on 61 crystals, our DFT code and VASP agreed within 0.05 eV on a centre and 1 point on a share nine times in ten, but another choice of orbitals often changes a share by 10 to 60% of itself, and typically moves a centre by 0.1 eV, or by 0.3 for an early metal's d and 0.7 for a metal's p."}, "notes": ["Our DFT code projects the states on free atoms' orbitals, made orthogonal by Löwdin's method, and our own script averages over energy, so counts and shares are approximate.", "A shell's centre is the mean energy of the middle 80% of its filled states, over all its element's atoms, and its marks are the means around their 10% and 90% points. Its count includes its share of the bonds, so a formally empty shell has one too.", "Energies are from the Fermi level, and states are counted down to −12 eV, or −17 for In 5s, In 5p and Si 3p. A shell may have gaps between its marks, so its centre is a mean and needn't be a level. Weight in a distant band can pull a mark far out, and the centre too.", "Densities of states are of both spins, and are converged to about 5%, except beside narrow peaks and in dips. Those at the Fermi level are averaged over about 0.1 eV, so beside a steep edge they take in its tail.", "The rest of the states lies in shells that aren't named, such as most elements' outer s, or in no orbital, as between the atoms. Most metals' empty p shells aren't projected on, so their neighbours' counts and shares take in part of that weight.", "These states are calculated without spin–orbit coupling, which would split In 5p and Pt 5d."], "values": {"filled_shells": {"Pt 5d": {"electrons_per_atom": 8.9, "centre_eV": -4.61, "lower_mark_eV": -6.6, "upper_mark_eV": -2.7}, "In 5s": {"electrons_per_atom": 1.0, "centre_eV": -6.35, "lower_mark_eV": -9.6, "upper_mark_eV": -1.9}, "In 5p": {"electrons_per_atom": 2.1, "centre_eV": -3.94, "lower_mark_eV": -9.0, "upper_mark_eV": -0.6}, "Si 3p": {"electrons_per_atom": 2.6, "centre_eV": -4.44, "lower_mark_eV": -8.3, "upper_mark_eV": -0.8}}, "states_at_the_fermi_level_per_eV_per_atom": 0.3, "mean_states_per_eV_per_atom_in_ranges_from_the_fermi_level": {"−1.5 to 0 eV": 0.36, "−0.3 to 0 eV": 0.33, "0 to 0.3 eV": 0.29, "0 to 1.5 eV": 0.26}, "shares_at_the_fermi_level_percent": {"In 5p": 32, "Si 3p": 30, "Pt 5d": 17, "In 5s": 5, "the rest": 16}, "states_at_the_fermi_level_per_eV_per_atom_of_its_element": {"Pt 5d": 0.15, "In 5s": 0.049, "In 5p": 0.28, "Si 3p": 0.27}}, "structure": {"origin_choice": 2, "cell": {"a": 4.272, "c": 6.12}, "sites": [["Pt", "2c", 0.25, 0.25, 0.3029], ["In", "2a", 0.75, 0.25, 0], ["Si", "2b", 0.75, 0.25, 0.5]], "relaxed_in": "r²SCAN", "starting_structure": "a guess, made by putting other elements into another crystal's structure, and relaxing or resizing it with learned potentials"}, "ground_state": {"method": "r²SCAN", "program": "our DFT code", "energy_above_hull_meV_per_atom": 0, "magnetic_order": "none"}, "notes_on_the_results": {"notes": ["Within 1.5 eV of the Fermi level the density of states, per eV and atom and averaged over about 0.1 eV, is highest (0.40) at the lower end of that range. Within 1.5 eV of the Fermi level it is lowest (0.20) at +0.75 eV."]}, "run_times": {"this_property": ["Our DFT code, r²SCAN single point with density of states (6 atoms, 384 k-points, 2,475-point k-mesh for the density of states): 24 s on 4 vCPUs (AMD EPYC)."]}}